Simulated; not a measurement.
{"material": "I4/mcm CuAl₂(110) on R3m InGaZnO₄(11-20)", "family": "metals on semiconductors and insulators", "design": {"substrate": "InGaZnO4", "film": "CuAl2", "fit": 1}, "method": "One abrupt interface between two stoichiometric slabs in vacuum, at 0 K, with the film strained to the substrate. Indices are on the axes of each space group's standard setting. Each crystal was relaxed beforehand in r²SCAN+rVV10 in VASP. The learned potential PET-MAD ranked its faces and endings, and with D3 chose the arrangement, and but for magnetic metals and some other magnets set the film's thinning and inner displacements and each slab's far face, which DFT holds as they are. r²SCAN+rVV10 in our DFT code (PAW, 480 eV, dipole correction) relaxed up to 6 Å on each side of the interface, and the same atoms of each slab alone, for up to three pairs of endings. The values are those of the pair with the highest work of separation less the cost of its two cuts, which is the potential's less what the bare slabs gain in DFT. Band edges are those of the unstrained bulk crystals in HSE06, plus any spin–orbit shift from r²SCAN in VASP, lined up by the atoms' potentials in each slab's middle, and followed to the interface along any field there.", "check_against_measurements": {"summary": "The barriers were compared with published measurements on 249 pairs, whatever face was measured and with a pair's two barriers related by its measured gap, and were 0.45 eV off for electrons and 0.53 for holes (root mean square), with the largest misses on wide gaps. Their differences between two substrates under one metal beat predicting none, though for electrons only narrowly without the gaps of over 5 eV, but those between two metals on one substrate didn't: they were 0.44 eV off against 0.38, though 70% of those measured at 0.2 eV or more had the right sign. The works were compared with those of 62 pairs, mostly from liquid drops on ceramics or glass and then raised by 28% (the median by which the solid metals' calculated surface energies exceed their liquids' measured surface tensions), and were 0.76 J/m² too high on average, most of all on nitrides, SiC and diamond, and their differences were worse than predicting none (1.04 against 0.54 J/m²). The dipole is unchecked. Where two metals' barriers were calculated to differ by 0.65 eV or more, the measured difference was typically a third of that, so a ranking of metals is the calculation's, and may not hold in real contacts. The 25 electron barriers that were calculated at 0.6 eV or less, with 1.5 eV or more for holes, were 0.5 eV too low on average. About a fifth of the library was added after this comparison: most of its magnets, ordered alloys and semimetals, every crystal of over 24 atoms, and those with Pr, Nd or a noble gas. Eleven electron barriers with those metals, seven of them Cr's, were then 0.77 eV off, or 0.43 without Cr on BN, which was 2.2 eV too low. Three more were stopped unfinished.", "properties": {"electron barrier": {"bar": "missed, with an error in a change of substrate of 0.63 eV, against a bar of 0.40 and 1.31 for predicting no change", "least_change_taken_as_resolved": "0.65 eV"}, "hole barrier": {"bar": "missed, with an error in a change of substrate of 0.80 eV, against a bar of 0.40 and 1.71 for predicting no change", "least_change_taken_as_resolved": "0.8 eV"}}, "failed": {"a barrier's change between two metals on one substrate": "an error of 0.44 eV, against a bar of 0.40 and 0.38 for predicting no change", "work of separation": "an error in a change of 1.04 J/m², against a bar of 0.45 and 0.54 for predicting no change"}}, "known_limit": "Against measurements of liquid metals on crystals with a gap, this method's works of separation did worse than predicting no change. They are those of ideal, clean faces, and can be many times the measured ones, above all on diamond, SiC and nitrides. Our DFT code often warns that a k-mesh, which is shifted off Γ, lacks the crystal's symmetry. For 107 bulk crystals with that warning, the HSE06 gaps were within 0.1 eV of VASP's. Its effect on the slabs is untested.", "warnings": ["InGaZnO₄ is a small ordered cell, which stands for a crystal whose mixed atoms are usually disordered. Its gap and band edges may differ from a random one's by a few tenths of an eV.", "Nothing tests how far the two crystals would react in time, or whether this interface could be grown. Other faces, endings or oxygen contents can give very different values."], "caution": "Some of these results are doubtful; see the notes after them.", "substrate": {"formula": "InGaZnO4", "space_group": "R3m", "lattice_lengths_A": [3.31, 3.31, 25.721], "face": "(11-20)", "cells_in_the_ending": 1, "outer_planes_before_relaxing": "InGaZnO₄, InGaZnO₄ at 1.7 Å", "on_the_relaxed_bare_face": "each element's outermost atom lies at a depth of 0.0 Å for O, 0.3 Å for In, 0.3 Å for Ga and 0.4 Å for Zn", "hse06_gap_eV": 2.99, "r2scan_rvv10_gap_without_spin_orbit_coupling_eV": 1.71, "spin_orbit_coupling_included": true, "bare_ionisation_energy_eV": 7.15, "bare_electron_affinity_eV": 4.16}, "film": {"formula": "CuAl2", "space_group": "I4/mcm", "lattice_lengths_A": [5.99, 5.99, 4.791], "face": "(110)", "cells_in_the_ending": 1, "outer_planes_before_relaxing": "Al₂, Al at 1.3 Å, Cu₂ at 2.1 Å, Al at 2.9 Å", "on_the_relaxed_bare_face": "each element's outermost atom lies at a depth of 0.0 Å for Al and 2.1 Å for Cu", "note": "The lattice lengths are the unstrained crystal's, and the bare levels the strained film's.", "bare_work_function_eV": 4.57}, "fit": "7 cells of CuAl₂(110) on 3 of InGaZnO₄(11-20), with [1-10] along [1-10-1], in 147.5 Å² and 357 atoms; the film is strained by +4.6% and −0.7% in the plane and −1.4% along its normal", "values": {"electron_barrier_eV": -0.14, "hole_barrier_eV": 3.13, "work_of_separation_J_per_m2": 1.96, "shortest_distance_across_A": 1.77, "interface_dipole_eV": 0.55}, "standard_errors": {"electron_barrier_eV": 0.2, "hole_barrier_eV": 0.2, "interface_dipole_eV": 0.2}, "definitions": {"electron_barrier_eV": "The substrate's conduction edge less the Fermi level.", "hole_barrier_eV": "The Fermi level less the substrate's valence edge.", "work_of_separation_J_per_m2": "The energy to part the interface into two relaxed slabs, with the film still strained.", "shortest_distance_across_A": "The shortest distance between an atom of the substrate and one of the film.", "interface_dipole_eV": "How far joining raises the film's levels against the substrate's, from where a common vacuum level puts them.", "standard_errors": "Rough allowances for tied endings, a field in a slab, charge in r²SCAN's bands or a semimetal's gap on the k-mesh. They aren't statistical, and leave out the method's own error."}, "search": ["the learned potential PET-MAD, with D3's dispersion, relaxed 32 placings of 2 pairs of endings, and has a work of separation of 2.14 J/m² for this one", "InGaZnO₄ ends, before relaxing and in one cell of its face, in InGaZnO₄, InGaZnO₄ at 1.7 Å", "CuAl₂ ends, before relaxing and in one cell of its face, in Al₂, Al at 1.3 Å, Cu₂ at 2.1 Å, Al at 2.9 Å"], "other_endings": ["in the same DFT with CuAl₂ ending in Al, Cu₂ at 0.8 Å, Al at 1.5 Å, Al₂ at 2.9 Å, which ranks 0.13 J/m² behind: electron barrier 0.03 eV, hole barrier 2.96 eV, dipole +0.28 eV and work of separation 1.82 J/m², with a bare work function of 4.47 eV for CuAl₂ and Al–O nearest across (its joined cell's furthest atom, of Al, moved 2.13 Å; less sure, for charge in r²SCAN's own bands and a rearranged joined cell)"], "bonding": "shortest distance across 1.77 Å (Al–O, the film's atom first); contacts within 1.17 times their covalent radii and 0.7 Å of both atoms' shortest: Al–O 8.8 per nm² at 1.77–1.89 Å, Al–Zn 2.0 per nm² at 2.49–2.66 Å, Al–Ga 2.0 per nm² at 2.52–2.63 Å, Al–In 2.7 per nm² at 2.69–2.79 Å", "structure": {"cell_A": [[1.911, 8.574, 0.0], [-17.199, 0.0, 0.0], [0.0, 0.0, 43.2]], "symbols": "Zn In Ga O O O O Zn In Ga O O O O Zn In Ga O O O O Zn In Ga O O O O Zn In Ga O O O O Zn In Ga O O O O Zn In Ga O O O O Zn In Ga O O O O Zn In Ga O O O O Zn In Ga O O O O Zn In Ga O O O O Zn In Ga O O O O Zn In Ga O O O O Zn In Ga O O O O Zn In Ga O O O O Zn In Ga O O O O Zn In Ga O O O O Zn In Ga O O O O Zn In Ga O O O O Zn In Ga O O O O Zn In Ga O O O O Zn In Ga O O O O Zn In Ga O O O O Zn In Ga O O O O Zn In Ga O O O O Zn In Ga O O O O Zn In Ga O O O O Zn In Ga O O O O Zn In Ga O O O O Zn In Ga O O O O Zn In Ga O O O O Zn In Ga O O O O Zn In Ga O O O O Al Cu Cu Al Al Al Al Cu Cu Al Al Al Al Cu Cu Al Al Al Al Cu Cu Al Al Al Al Cu Cu Al Al Al Al Cu Cu Al Al Al Al Cu Cu Al Al Al Al Cu Cu Al Al Al Al Cu Cu Al Al Al Al Cu Cu Al Al Al Al Cu Cu Al Al Al Al Cu Cu Al Al Al Al Cu Cu Al Al Al Al Cu Cu Al Al Al Al Cu Cu Al Al Al Al Cu Cu Al Al Al Al Cu Cu Al Al Al Al Cu Cu Al Al Al Al Cu Cu Al Al Al Al Cu Cu Al Al Al Al Cu Cu Al Al Al", "substrate_atoms": 231, "positions_from_the_learned_potential_A": [[-5.37, 0.28, 7.4], [-9.53, 3.44, 7.29], [-7.84, 6.02, 7.31], [-9.68, 5.73, 7.18], [-7.63, 7.83, 7.06], [-7.58, 4.18, 7.03], [-5.42, 2.14, 7.14], [-6.64, 8.57, 8.69], [-6.66, 3.05, 8.71], [-4.81, 6.09, 8.79], [-6.7, 6.1, 8.85], [-4.71, 8.07, 8.67], [-10.59, 4.14, 9.02], [-8.55, 2.0, 8.7], [-3.8, 8.55, 10.45], [-9.55, 2.96, 10.46], [-7.65, 6.05, 10.47], [-9.55, 6.18, 10.44], [-7.6, 8.07, 10.4], [-7.68, 4.1, 10.43], [-5.75, 1.94, 10.43], [-8.6, 0.01, 12.09], [-6.69, 3.03, 12.09], [-4.78, 6.06, 12.09], [-6.69, 6.07, 12.09], [-4.78, 8.02, 12.09], [-10.51, 4.11, 12.09], [-8.6, 1.97, 12.09], [-5.73, 0.01, 13.75], [-9.55, 3.03, 13.75], [-7.64, 6.06, 13.75], [-9.55, 6.07, 13.75], [-7.64, 8.02, 13.75], [-7.64, 4.11, 13.75], [-5.73, 1.97, 13.75], [-8.6, 0.01, 15.4], [-6.69, 3.03, 15.4], [-4.78, 6.06, 15.4], [-6.69, 6.07, 15.4], [-4.78, 8.02, 15.4], [-10.51, 4.11, 15.4], [-8.6, 1.97, 15.4], [-5.73, 0.01, 17.06], [-9.55, 3.03, 17.06], [-7.64, 6.06, 17.06], [-9.55, 6.07, 17.06], [-7.64, 8.02, 17.06], [-7.64, 4.11, 17.06], [-5.73, 1.97, 17.06], [-8.6, 0.01, 18.71], [-6.69, 3.03, 18.71], [-4.78, 6.06, 18.71], [-6.69, 6.07, 18.71], [-4.78, 8.02, 18.71], [-10.51, 4.11, 18.71], [-8.6, 1.97, 18.71], [-5.77, 0.0, 20.37], [-9.54, 3.05, 20.32], [-7.63, 6.06, 20.35], [-9.55, 6.07, 20.37], [-7.64, 8.03, 20.38], [-7.62, 4.11, 20.38], [-5.69, 1.98, 20.38], [-8.61, 0.01, 21.98], [-6.62, 3.03, 21.96], [-4.68, 6.1, 22.09], [-6.62, 6.1, 21.99], [-4.77, 8.09, 22.14], [-10.54, 4.12, 21.97], [-8.57, 1.98, 21.98], [-6.2, 0.1, 23.94], [-9.54, 3.07, 23.54], [-7.48, 5.96, 23.66], [-9.42, 6.04, 23.61], [-7.66, 8.05, 23.66], [-7.51, 4.01, 23.66], [-5.78, 2.04, 23.81], [-16.83, 0.28, 7.4], [-3.8, 3.44, 7.29], [-2.1, 6.02, 7.31], [-3.95, 5.73, 7.18], [-1.9, 7.83, 7.06], [-1.84, 4.18, 7.03], [0.31, 2.14, 7.14], [-0.9, 8.57, 8.69], [-0.93, 3.05, 8.71], [0.92, 6.09, 8.79], [-0.96, 6.1, 8.85], [1.03, 8.07, 8.67], [-4.85, 4.14, 9.02], [-2.82, 2.0, 8.7], [-15.27, 8.55, 10.45], [-3.82, 2.96, 10.46], [-1.92, 6.05, 10.47], [-3.82, 6.18, 10.44], [-1.86, 8.07, 10.4], [-1.95, 4.1, 10.43], [-0.02, 1.94, 10.43], [-2.87, 0.01, 12.09], [-0.96, 3.03, 12.09], [0.96, 6.06, 12.09], [-0.96, 6.07, 12.09], [0.96, 8.02, 12.09], [-4.78, 4.11, 12.09], [-2.87, 1.97, 12.09], [-0.0, 0.01, 13.75], [-3.82, 3.03, 13.75], [-1.91, 6.06, 13.75], [-3.82, 6.07, 13.75], [-1.91, 8.02, 13.75], [-1.91, 4.11, 13.75], [0.0, 1.97, 13.75], [-2.87, 0.01, 15.4], [-0.96, 3.03, 15.4], [0.96, 6.06, 15.4], [-0.96, 6.07, 15.4], [0.96, 8.02, 15.4], [-4.78, 4.11, 15.4], [-2.87, 1.97, 15.4], [-0.0, 0.01, 17.06], [-3.82, 3.03, 17.06], [-1.91, 6.06, 17.06], [-3.82, 6.07, 17.06], [-1.91, 8.02, 17.06], [-1.91, 4.11, 17.06], [0.0, 1.97, 17.06], [-2.87, 0.01, 18.71], [-0.96, 3.03, 18.71], [0.96, 6.06, 18.71], [-0.96, 6.07, 18.71], [0.96, 8.02, 18.71], [-4.78, 4.11, 18.71], [-2.87, 1.97, 18.71], [-15.25, 8.55, 20.34], [-3.81, 3.1, 20.34], [-1.92, 6.04, 20.32], [-3.83, 6.1, 20.39], [-1.96, 8.04, 20.35], [-1.9, 4.1, 20.38], [-0.02, 1.94, 20.39], [-2.81, 0.13, 21.79], [-0.96, 2.98, 22.04], [1.06, 5.95, 21.96], [-0.84, 6.09, 21.86], [0.98, 7.93, 21.96], [-4.72, 4.16, 22.12], [-2.91, 2.07, 22.03], [0.8, 8.32, 23.85], [-3.71, 3.2, 23.76], [-1.45, 6.28, 23.58], [-3.39, 6.24, 23.54], [-1.31, 8.34, 23.77], [-1.61, 4.19, 23.7], [-0.65, 1.64, 23.82], [-11.1, 0.28, 7.4], [-15.26, 3.44, 7.29], [-13.57, 6.02, 7.31], [-15.42, 5.73, 7.18], [-13.36, 7.83, 7.06], [-13.31, 4.18, 7.03], [-11.15, 2.14, 7.14], [-12.37, 8.57, 8.69], [-12.4, 3.05, 8.71], [-10.54, 6.09, 8.79], [-12.43, 6.1, 8.85], [-10.44, 8.07, 8.67], [0.88, 4.14, 9.02], [-14.29, 2.0, 8.7], [-9.53, 8.55, 10.45], [-15.29, 2.96, 10.46], [-13.38, 6.05, 10.47], [-15.28, 6.18, 10.44], [-13.33, 8.07, 10.4], [-13.41, 4.1, 10.43], [-11.49, 1.94, 10.43], [-14.33, 0.01, 12.09], [-12.42, 3.03, 12.09], [-10.51, 6.06, 12.09], [-12.42, 6.07, 12.09], [-10.51, 8.02, 12.09], [-16.24, 4.11, 12.09], [-14.33, 1.97, 12.09], [-11.47, 0.01, 13.75], [-15.29, 3.03, 13.75], [-13.38, 6.06, 13.75], [-15.29, 6.07, 13.75], [-13.38, 8.02, 13.75], [-13.38, 4.11, 13.75], [-11.47, 1.97, 13.75], [-14.33, 0.01, 15.4], [-12.42, 3.03, 15.4], [-10.51, 6.06, 15.4], [-12.42, 6.07, 15.4], [-10.51, 8.02, 15.4], [-16.24, 4.11, 15.4], [-14.33, 1.97, 15.4], [-11.47, 0.01, 17.06], [-15.29, 3.03, 17.06], [-13.38, 6.06, 17.06], [-15.29, 6.07, 17.06], [-13.38, 8.02, 17.06], [-13.38, 4.11, 17.06], [-11.47, 1.97, 17.06], [-14.33, 0.01, 18.71], [-12.42, 3.03, 18.71], [-10.51, 6.06, 18.71], [-12.42, 6.07, 18.71], [-10.51, 8.02, 18.71], [-16.24, 4.11, 18.71], [-14.33, 1.97, 18.71], [-9.56, 8.55, 20.33], [-15.3, 3.01, 20.34], [-13.33, 6.05, 20.4], [-15.23, 6.01, 20.33], [-13.34, 8.0, 20.44], [-13.36, 4.11, 20.4], [-11.44, 1.95, 20.33], [-12.47, 8.55, 22.12], [-12.43, 2.97, 21.91], [-10.5, 6.06, 22.03], [-12.45, 6.09, 22.18], [-10.55, 8.01, 21.99], [-16.26, 3.98, 22.05], [-14.37, 1.95, 22.03], [-11.53, 0.0, 23.62], [-15.32, 2.95, 23.74], [-13.18, 5.72, 23.92], [-15.08, 5.74, 23.56], [-13.13, 8.51, 24.12], [-13.21, 3.8, 23.83], [-11.44, 1.93, 23.5], [-8.99, 0.67, 36.17], [-9.67, 3.12, 35.76], [-7.35, 2.5, 35.73], [-11.31, 1.28, 35.06], [-8.73, 2.02, 33.67], [-7.34, 7.88, 33.67], [-11.31, 1.28, 32.33], [-7.35, 2.5, 31.63], [-9.67, 3.11, 31.62], [-8.99, 0.66, 30.89], [-11.16, 2.56, 29.62], [-9.69, 8.44, 29.55], [-8.9, 0.62, 28.29], [-9.64, 3.09, 27.82], [-7.26, 2.47, 27.45], [-11.33, 1.24, 27.07], [-8.9, 1.89, 25.86], [-7.3, 7.98, 25.43], [-5.72, 4.34, 36.17], [-6.4, 6.79, 35.76], [-4.08, 6.18, 35.73], [-8.04, 4.95, 35.06], [-5.45, 5.7, 33.67], [-5.97, 2.98, 33.67], [-8.03, 4.95, 32.33], [-4.08, 6.18, 31.63], [-6.4, 6.79, 31.62], [-5.71, 4.34, 30.89], [-7.81, 6.33, 29.59], [-8.16, 3.64, 29.63], [-5.58, 4.15, 28.22], [-6.45, 6.85, 27.61], [-4.21, 6.1, 27.52], [-8.06, 4.93, 27.06], [-5.8, 5.57, 25.67], [-6.59, 3.12, 25.03], [-2.44, 8.02, 36.17], [-5.03, 1.89, 35.76], [-2.71, 1.28, 35.73], [-6.67, 0.05, 35.06], [-4.09, 0.8, 33.67], [-2.7, 6.66, 33.67], [-6.67, 0.05, 32.33], [-2.71, 1.28, 31.63], [-5.03, 1.89, 31.62], [-2.44, 8.01, 30.89], [-6.33, 1.39, 29.55], [-5.03, 7.3, 29.6], [-2.58, 7.99, 28.2], [-4.99, 1.78, 27.36], [-2.66, 1.26, 27.34], [-6.68, 0.03, 26.54], [-3.82, 0.25, 25.41], [-3.32, 6.51, 25.35], [-1.08, 3.12, 36.17], [-1.76, 5.56, 35.76], [0.57, 4.95, 35.73], [-3.4, 3.73, 35.06], [-0.81, 4.47, 33.67], [-1.33, 1.76, 33.67], [-3.39, 3.72, 32.33], [0.57, 4.95, 31.63], [-1.76, 5.56, 31.62], [-1.07, 3.11, 30.89], [-3.14, 5.02, 29.55], [-3.62, 2.32, 29.5], [-1.06, 3.21, 28.12], [-1.88, 5.57, 27.41], [0.57, 5.09, 27.29], [-3.44, 3.63, 26.52], [-0.95, 4.54, 25.37], [-1.19, 1.93, 25.49], [-15.0, 6.79, 36.17], [-0.39, 0.67, 35.76], [-15.27, 0.05, 35.73], [-0.12, 7.4, 35.06], [-14.74, 8.15, 33.67], [-15.25, 5.43, 33.67], [-0.12, 7.4, 32.33], [-15.27, 0.05, 31.63], [-0.39, 0.66, 31.62], [-15.0, 6.79, 30.89], [-1.7, 0.22, 29.54], [-0.43, 6.06, 29.53], [-14.83, 6.78, 28.12], [-0.26, 0.8, 27.46], [-15.19, 0.08, 27.43], [-0.1, 7.46, 27.16], [-14.44, 8.32, 25.36], [1.21, 6.11, 25.07], [-13.63, 1.89, 36.17], [-14.31, 4.34, 35.76], [-11.99, 3.73, 35.73], [-15.95, 2.5, 35.06], [-13.37, 3.25, 33.67], [-13.89, 0.53, 33.67], [-15.95, 2.5, 32.33], [-11.99, 3.73, 31.63], [-14.31, 4.34, 31.62], [-13.63, 1.89, 30.89], [-15.72, 3.93, 29.48], [-16.16, 1.21, 29.56], [-13.79, 2.0, 28.15], [-14.33, 4.4, 27.37], [-12.07, 3.67, 27.46], [-15.92, 2.68, 26.46], [-12.41, 2.59, 24.91], [-13.66, 0.27, 25.27], [-10.36, 5.57, 36.17], [-11.04, 8.01, 35.76], [-8.72, 7.4, 35.73], [-12.68, 6.18, 35.06], [-10.1, 6.92, 33.67], [-10.61, 4.21, 33.67], [-12.67, 6.17, 32.33], [-8.72, 7.4, 31.63], [-11.04, 8.01, 31.62], [-10.35, 5.56, 30.89], [-12.43, 7.51, 29.57], [-13.0, 4.82, 29.53], [-10.5, 5.59, 28.26], [-11.06, 7.91, 27.49], [-8.74, 7.39, 27.41], [-12.61, 6.11, 26.42], [-10.0, 6.67, 25.29], [-10.43, 4.21, 25.86]], "relaxed_positions_A": [[-5.37, 0.28, 7.4], [-9.53, 3.44, 7.29], [-7.84, 6.02, 7.31], [-9.68, 5.73, 7.18], [-7.63, 7.83, 7.06], [-7.58, 4.18, 7.03], [-5.42, 2.14, 7.14], [-6.64, 8.57, 8.69], [-6.66, 3.05, 8.71], [-4.81, 6.09, 8.79], [-6.7, 6.1, 8.85], [-4.71, 8.07, 8.67], [-10.59, 4.14, 9.02], [-8.55, 2.0, 8.7], [-3.8, 8.55, 10.45], [-9.55, 2.96, 10.46], [-7.65, 6.05, 10.47], [-9.55, 6.18, 10.44], [-7.6, 8.07, 10.4], [-7.68, 4.1, 10.43], [-5.75, 1.94, 10.43], [-8.6, 0.01, 12.09], [-6.69, 3.03, 12.09], [-4.78, 6.06, 12.09], [-6.69, 6.07, 12.09], [-4.78, 8.02, 12.09], [-10.51, 4.11, 12.09], [-8.6, 1.97, 12.09], [-5.73, 0.01, 13.75], [-9.55, 3.03, 13.75], [-7.64, 6.06, 13.75], [-9.55, 6.07, 13.75], [-7.64, 8.02, 13.75], [-7.64, 4.11, 13.75], [-5.73, 1.97, 13.75], [-8.6, 0.01, 15.4], [-6.69, 3.03, 15.4], [-4.78, 6.06, 15.4], [-6.69, 6.07, 15.4], [-4.78, 8.02, 15.4], [-10.51, 4.11, 15.4], [-8.6, 1.97, 15.4], [-5.73, 0.01, 17.06], [-9.55, 3.03, 17.06], [-7.64, 6.06, 17.06], [-9.55, 6.07, 17.06], [-7.64, 8.02, 17.06], [-7.64, 4.11, 17.06], [-5.73, 1.97, 17.06], [-8.6, 0.01, 18.71], [-6.69, 3.03, 18.71], [-4.78, 6.06, 18.71], [-6.69, 6.07, 18.71], [-4.78, 8.02, 18.71], [-10.51, 4.11, 18.71], [-8.6, 1.97, 18.71], [-5.76, 0.01, 20.39], [-9.54, 3.05, 20.33], [-7.63, 6.06, 20.36], [-9.54, 6.07, 20.35], [-7.65, 8.03, 20.36], [-7.62, 4.11, 20.36], [-5.7, 1.98, 20.36], [-8.62, 0.02, 21.99], [-6.62, 3.02, 21.96], [-4.68, 6.11, 22.08], [-6.62, 6.11, 21.96], [-4.78, 8.09, 22.13], [-10.53, 4.11, 21.96], [-8.57, 1.99, 21.95], [-6.29, 0.12, 23.97], [-9.53, 3.06, 23.55], [-7.46, 5.97, 23.65], [-9.4, 6.05, 23.58], [-7.7, 8.09, 23.64], [-7.5, 4.02, 23.63], [-5.81, 2.03, 23.77], [-16.83, 0.28, 7.4], [-3.8, 3.44, 7.29], [-2.1, 6.02, 7.31], [-3.95, 5.73, 7.18], [-1.9, 7.83, 7.06], [-1.84, 4.18, 7.03], [0.31, 2.14, 7.14], [-0.9, 8.57, 8.69], [-0.93, 3.05, 8.71], [0.92, 6.09, 8.79], [-0.96, 6.1, 8.85], [1.03, 8.07, 8.67], [-4.85, 4.14, 9.02], [-2.82, 2.0, 8.7], [-15.27, 8.55, 10.45], [-3.82, 2.96, 10.46], [-1.92, 6.05, 10.47], [-3.82, 6.18, 10.44], [-1.86, 8.07, 10.4], [-1.95, 4.1, 10.43], [-0.02, 1.94, 10.43], [-2.87, 0.01, 12.09], [-0.96, 3.03, 12.09], [0.96, 6.06, 12.09], [-0.96, 6.07, 12.09], [0.96, 8.02, 12.09], [-4.78, 4.11, 12.09], [-2.87, 1.97, 12.09], [0.0, 0.01, 13.75], [-3.82, 3.03, 13.75], [-1.91, 6.06, 13.75], [-3.82, 6.07, 13.75], [-1.91, 8.02, 13.75], [-1.91, 4.11, 13.75], [0.0, 1.97, 13.75], [-2.87, 0.01, 15.4], [-0.96, 3.03, 15.4], [0.96, 6.06, 15.4], [-0.96, 6.07, 15.4], [0.96, 8.02, 15.4], [-4.78, 4.11, 15.4], [-2.87, 1.97, 15.4], [0.0, 0.01, 17.06], [-3.82, 3.03, 17.06], [-1.91, 6.06, 17.06], [-3.82, 6.07, 17.06], [-1.91, 8.02, 17.06], [-1.91, 4.11, 17.06], [0.0, 1.97, 17.06], [-2.87, 0.01, 18.71], [-0.96, 3.03, 18.71], [0.96, 6.06, 18.71], [-0.96, 6.07, 18.71], [0.96, 8.02, 18.71], [-4.78, 4.11, 18.71], [-2.87, 1.97, 18.71], [-15.26, 8.55, 20.37], [-3.81, 3.09, 20.36], [-1.92, 6.04, 20.34], [-3.83, 6.1, 20.37], [-1.95, 8.04, 20.35], [-1.9, 4.1, 20.37], [-0.03, 1.93, 20.37], [-2.83, 0.13, 21.84], [-0.96, 2.95, 22.05], [1.06, 5.94, 21.96], [-0.83, 6.1, 21.85], [0.97, 7.92, 21.97], [-4.72, 4.16, 22.1], [-2.93, 2.06, 22.03], [0.8, 8.28, 23.88], [-3.71, 3.22, 23.78], [-1.41, 6.24, 23.6], [-3.36, 6.22, 23.49], [-1.3, 8.32, 23.82], [-1.59, 4.18, 23.68], [-0.7, 1.6, 23.81], [-11.1, 0.28, 7.4], [-15.26, 3.44, 7.29], [-13.57, 6.02, 7.31], [-15.42, 5.73, 7.18], [-13.36, 7.83, 7.06], [-13.31, 4.18, 7.03], [-11.15, 2.14, 7.14], [-12.37, 8.57, 8.69], [-12.4, 3.05, 8.71], [-10.54, 6.09, 8.79], [-12.43, 6.1, 8.85], [-10.44, 8.07, 8.67], [0.88, 4.14, 9.02], [-14.29, 2.0, 8.7], [-9.53, 8.55, 10.45], [-15.29, 2.96, 10.46], [-13.38, 6.05, 10.47], [-15.28, 6.18, 10.44], [-13.33, 8.07, 10.4], [-13.41, 4.1, 10.43], [-11.49, 1.94, 10.43], [-14.33, 0.01, 12.09], [-12.42, 3.03, 12.09], [-10.51, 6.06, 12.09], [-12.42, 6.07, 12.09], [-10.51, 8.02, 12.09], [-16.24, 4.11, 12.09], [-14.33, 1.97, 12.09], [-11.47, 0.01, 13.75], [-15.29, 3.03, 13.75], [-13.38, 6.06, 13.75], [-15.29, 6.07, 13.75], [-13.38, 8.02, 13.75], [-13.38, 4.11, 13.75], [-11.47, 1.97, 13.75], [-14.33, 0.01, 15.4], [-12.42, 3.03, 15.4], [-10.51, 6.06, 15.4], [-12.42, 6.07, 15.4], [-10.51, 8.02, 15.4], [-16.24, 4.11, 15.4], [-14.33, 1.97, 15.4], [-11.47, 0.01, 17.06], [-15.29, 3.03, 17.06], [-13.38, 6.06, 17.06], [-15.29, 6.07, 17.06], [-13.38, 8.02, 17.06], [-13.38, 4.11, 17.06], [-11.47, 1.97, 17.06], [-14.33, 0.01, 18.71], [-12.42, 3.03, 18.71], [-10.51, 6.06, 18.71], [-12.42, 6.07, 18.71], [-10.51, 8.02, 18.71], [-16.24, 4.11, 18.71], [-14.33, 1.97, 18.71], [-9.56, 8.57, 20.34], [-15.31, 3.0, 20.36], [-13.33, 6.05, 20.41], [-15.24, 6.02, 20.32], [-13.35, 8.0, 20.42], [-13.37, 4.11, 20.38], [-11.44, 1.96, 20.31], [-12.48, 8.53, 22.13], [-12.43, 2.97, 21.92], [-10.5, 6.06, 22.02], [-12.44, 6.11, 22.16], [-10.56, 8.01, 21.95], [-16.26, 3.97, 22.05], [-14.37, 1.94, 22.01], [-11.58, -0.0, 23.62], [-15.31, 2.89, 23.77], [-13.14, 5.71, 23.93], [-15.04, 5.75, 23.52], [-13.14, 8.58, 24.12], [-13.2, 3.8, 23.8], [-11.45, 1.92, 23.48], [-8.98, 0.66, 36.21], [-9.66, 3.11, 35.81], [-7.34, 2.49, 35.78], [-11.3, 1.27, 35.11], [-8.72, 2.02, 33.72], [-7.32, 7.87, 33.72], [-11.3, 1.27, 32.38], [-7.34, 2.49, 31.68], [-9.66, 3.1, 31.66], [-8.98, 0.65, 30.93], [-11.13, 2.54, 29.65], [-9.7, 8.44, 29.59], [-8.92, 0.6, 28.35], [-9.65, 3.07, 27.83], [-7.27, 2.48, 27.49], [-11.29, 1.21, 27.07], [-8.87, 1.87, 25.87], [-7.27, 7.98, 25.39], [-5.7, 4.33, 36.21], [-6.39, 6.78, 35.81], [-4.06, 6.17, 35.78], [-8.02, 4.94, 35.11], [-5.44, 5.69, 33.72], [-5.96, 2.97, 33.72], [-8.02, 4.94, 32.38], [-4.06, 6.17, 31.68], [-6.38, 6.78, 31.66], [-5.7, 4.33, 30.93], [-7.8, 6.31, 29.63], [-8.19, 3.63, 29.66], [-5.61, 4.17, 28.24], [-6.45, 6.84, 27.65], [-4.2, 6.11, 27.54], [-8.08, 4.93, 27.09], [-5.83, 5.58, 25.68], [-6.61, 3.11, 25.0], [-2.43, 8.01, 36.21], [-5.02, 1.88, 35.81], [-2.7, 1.27, 35.78], [-6.66, 0.04, 35.11], [-4.08, 0.79, 33.72], [-2.68, 6.65, 33.72], [-6.66, 0.04, 32.38], [-2.7, 1.27, 31.68], [-5.02, 1.88, 31.66], [-2.43, 8.0, 30.93], [-6.33, 1.39, 29.58], [-5.04, 7.3, 29.63], [-2.57, 7.99, 28.23], [-5.0, 1.77, 27.41], [-2.66, 1.26, 27.36], [-6.71, 0.01, 26.59], [-3.87, 0.2, 25.45], [-3.42, 6.48, 25.28], [-1.06, 3.11, 36.21], [-1.74, 5.55, 35.81], [0.58, 4.94, 35.78], [-3.38, 3.72, 35.11], [-0.8, 4.46, 33.72], [-1.32, 1.75, 33.72], [-3.38, 3.72, 32.38], [0.58, 4.94, 31.68], [-1.74, 5.55, 31.66], [-1.06, 3.1, 30.93], [-3.12, 5.04, 29.57], [-3.64, 2.34, 29.53], [-1.06, 3.2, 28.11], [-1.88, 5.59, 27.37], [0.58, 5.1, 27.33], [-3.45, 3.6, 26.53], [-0.92, 4.5, 25.36], [-1.13, 1.93, 25.49], [-14.99, 6.78, 36.21], [-0.38, 0.66, 35.81], [-15.26, 0.04, 35.78], [-0.11, 7.39, 35.11], [-14.72, 8.14, 33.72], [-15.24, 5.42, 33.72], [-0.1, 7.39, 32.38], [-15.26, 0.04, 31.68], [-0.38, 0.65, 31.66], [-14.98, 6.78, 30.93], [-1.7, 0.2, 29.57], [-0.42, 6.06, 29.55], [-14.85, 6.8, 28.18], [-0.25, 0.78, 27.48], [-15.18, 0.06, 27.45], [-0.09, 7.48, 27.16], [-14.4, 8.3, 25.37], [1.29, 6.03, 25.08], [-13.62, 1.88, 36.21], [-14.3, 4.33, 35.81], [-11.98, 3.72, 35.78], [-15.94, 2.49, 35.11], [-13.36, 3.24, 33.72], [-13.88, 0.52, 33.72], [-15.94, 2.49, 32.38], [-11.98, 3.72, 31.68], [-14.3, 4.33, 31.66], [-13.62, 1.88, 30.93], [-15.7, 3.92, 29.52], [-16.17, 1.2, 29.59], [-13.75, 1.96, 28.17], [-14.32, 4.4, 27.44], [-12.06, 3.65, 27.46], [-15.89, 2.71, 26.5], [-12.4, 2.61, 24.9], [-13.63, 0.25, 25.27], [-10.35, 5.56, 36.21], [-11.03, 8.0, 35.81], [-8.71, 7.39, 35.78], [-12.67, 6.17, 35.11], [-10.08, 6.91, 33.72], [-10.6, 4.2, 33.72], [-12.66, 6.16, 32.38], [-8.71, 7.39, 31.68], [-11.03, 8.0, 31.66], [-10.34, 5.55, 30.93], [-12.4, 7.51, 29.6], [-12.97, 4.82, 29.58], [-10.47, 5.58, 28.31], [-11.06, 7.9, 27.52], [-8.74, 7.37, 27.42], [-12.62, 6.08, 26.45], [-10.03, 6.65, 25.26], [-10.42, 4.22, 25.87]], "largest_force_eV_per_A": 0.023}, "notes_on_the_results": {"warnings": ["The Fermi level has reached r²SCAN's own conduction band, whose carriers hold it back, so the barriers are less sure. The edges are read just behind the relaxed atoms.", "A negative barrier's size isn't reliable, since the edges were corrected after the charge had settled, and the k-mesh misses the band's extremum. It means that there is little or no barrier, and that the other is about the gap.", "The joined cell has rearranged, moving an atom of Al in CuAl₂ by 1.2 Å, and another search could end elsewhere.", "The crystals have begun to react or mix, and the values include that. These atoms have lost at least half of their shortest bonds to their own crystal, and are bonded to the other: 1 O of InGaZnO₄ (from Zn to Al)."]}, "run_times": ["structure search with the learned potential PET-MAD and D3 (357 atoms): 1,820 s on 16 vCPUs (AMD EPYC).", "r²SCAN+rVV10 potentials and edges of a bulk crystal in our DFT code (7 atoms): 7 s on 16 vCPUs (AMD EPYC).", "HSE06 band edges of a bulk crystal in our DFT code (7 atoms): 10 s on 16 vCPUs (AMD EPYC).", "r²SCAN+rVV10 relaxation of a slab in our DFT code, 5 runs (126 to 357 atoms): 117 to 1,691 s each on 16 vCPUs (AMD EPYC).", "r²SCAN+rVV10 single point of a slab in our DFT code, 2 runs (357 atoms): 418 to 703 s each on 60 vCPUs (AMD EPYC, Intel Xeon).", "r²SCAN+rVV10 single point of a slab in our DFT code, 3 runs (126 to 231 atoms): 84 to 417 s each on 16 vCPUs (AMD EPYC, Intel Xeon)."]}